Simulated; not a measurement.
{"property": "nucleation of a metal on a surface: a small cluster, flat against heaped", "metal": "Cu", "atoms": 3, "substrate": "bare IrO₂(110)", "series": ["Cu clusters on bare IrO₂(110), by the number of atoms", "Clusters of 3 atoms on bare IrO₂(110), by the metal", "Clusters of 3 Cu atoms, by the substrate"], "slab": "The slab was cut from the bulk crystal, with 3 trilayers. The lowest is held at the bulk's places. Its cell has 108 atoms. This thin slab shears by about 0.2 Å across its rows, which a thick one may not.", "method": "Plane-wave PAW DFT, with a dipole correction, a 3×3 k-mesh and 0.15 eV of Gaussian smearing, from which the energies are extrapolated to none. r²SCAN+rVV10 (cutoff 570 eV) chose the structures. RPBE (510 eV) and PBEsol (510 eV) relaxed those again wherever they give a value, with no wider search. All are on r²SCAN+rVV10's lattice. In the DFT code each final energy had a search for lower electronic states with collinear spins, which doesn't try every magnetic order. There is no spin–orbit, zero-point or thermal term, and no vibrations were calculated. The free atom is in each method's lowest state, which needn't be the real atom's.", "search": "The learned potentials PET-MAD-S v1.6.0 and PET-OMat-S v1.0.0 (with D3) and a third one relaxed 370 random, grown and altered starts, and any that split or came within 4.3 Å of its periodic image was dropped. r²SCAN+rVV10 at 450 eV on a 2×2 k-mesh shifted off Γ began to relax 13 of their low structures, and went on with 5, of which 4 had the full settings. A potential also chose some of the relaxations' steps, but every structure here ends on DFT's own forces (at most 0.06 eV/Å, or 0.08 in the other relaxed methods).", "definitions": "A cluster is heaped if an atom sits on top of others, or stands over 1.2 Å above one and clearly further from the slab, so an upright one counts. Any other is called flat, and can be tilted, puckered or even three-dimensional. Either may be a saddle. One under which a bond of the slab has parted counts apart, as reacted. Reactions, alloying and defects weren't searched for. But for their difference, the energies are of the lower of flat and heaped, and a positive binding is a gain.", "known_errors": "This method missed our own marks against measurements. In r²SCAN+rVV10, dimers' binding on metals had a median error of 47% (0.09 eV; always guessing the measured median gives 34%), too strong in 6 of 14, with the right sign in 10 of 11 changes over 0.1 eV. Lone atoms' binding, nearly all on metals, had a median error of 26% (0.53 eV; always guessing the measured median gives 15%), too strong in 21 of 26, with the right sign in 48 of 62 changes over 0.1 eV. Whether the flat cluster of six is the lower gave the observed wetting in 50 of 59 pairs, and wrongly said 'wets' in 9 and 'does not wet' in 0, while guessing that metals alone are wetted gets 50. No nitride, silica or passivated face was among these. A search of twice the effort from another seed, on 25 random pairs of this sort, ended over 0.1 eV lower for 8 of 129 structures and as much higher for 1 (by at most 1.2 eV, or 11% of that one's binding against free atoms). It found 6 forms that the first hadn't, and missed 3. With a denser mesh (and a metal one layer thicker) or a wider sheet, the binding per atom of 12 clusters of four against free atoms moved by at most 0.09 eV (2%). Heaped less flat moved by at most 0.11 eV (10% of its mean size), but for one case whose new search missed the lowest heap, by 2.0 eV.", "doubts": ["Some of these results are doubtful; see the notes after them."], "energies_eV": {"heaped less flat, for the whole cluster (positive if flat is lower)": {"r²SCAN+rVV10": 0.81, "RPBE": 0.3, "PBEsol": 0.7}, "binding per atom, against lone adatoms": {"r²SCAN+rVV10": 0.38, "RPBE": 0.26, "PBEsol": 0.38}, "binding of the last atom, against a lone adatom": {"r²SCAN+rVV10": 0.25, "RPBE": 0.11, "PBEsol": 0.3}, "energy per atom over the bulk metal": {"r²SCAN+rVV10": 0.41, "RPBE": 0.41, "PBEsol": 0.55}, "binding per atom, against free atoms": {"r²SCAN+rVV10": 3.73, "RPBE": 2.63, "PBEsol": 3.53}}, "agreement_on_the_sign": {"heaped less flat, for the whole cluster (positive if flat is lower)": "all 3 methods agree", "binding per atom, against lone adatoms": "all 3 methods agree"}, "structures_in_r²SCAN+rVV10": {"surface_cell_ang": [[11.4, 0.0], [-4.37, 10.52]], "flat": {"shape": "planar", "raised_atoms": 0, "distances_between_neighbours_ang": [2.44, 2.46], "each_atom's_nearest_in_the_slab_ang": ["O 1.93", "O 1.97", "O 1.90"], "heights_over_the_clean_slab's_highest_atom_but_H_ang": [0.88, 0.88, 0.85], "largest_move_of_a_slab_atom_but_H_ang": 0.24, "bader_charge_e": 1.33, "atoms'_Hirshfeld_moments_muB": [0.0, 0.0, 0.0], "moment_of_the_cell_muB": 0.0, "work_function_eV": 5.15, "binding_within_the_cluster_lifted_off_and_frozen_eV": 3.41, "binding_of_that_frozen_cluster_to_the_slab_eV": 7.77, "distance_to_its_periodic_image_ang": 8.1, "atoms_from_its_middle_ang": ["Cu 0.28 -1.14 0.01", "Cu 1.52 0.96 0.01", "Cu -1.79 0.19 -0.02"], "nearest_slab_atoms_ang": ["O -3.14 -0.92 -0.79", "O -0.54 -2.69 -0.80", "O 2.74 2.28 -0.77", "Ir 1.12 -0.19 -2.11", "O 0.45 1.70 -2.11", "O -0.87 -0.32 -2.30", "Ir -1.54 1.56 -2.12", "O 1.78 -2.09 -2.12", "O 3.12 -0.09 -2.01", "O -3.51 1.45 -2.05", "Ir -1.94 -1.95 -2.06", "Ir 1.53 3.31 -2.04", "Ir 0.71 -3.71 -2.04", "Ir 4.18 1.53 -2.01"]}, "heaped": {"shape": "planar", "raised_atoms": 1, "distances_between_neighbours_ang": [2.27, 2.28, 2.59], "each_atom's_nearest_in_the_slab_ang": ["Ir 4.01", "O 1.88", "O 1.89"], "heights_over_the_clean_slab's_highest_atom_but_H_ang": [2.8, 0.93, 0.93], "largest_move_of_a_slab_atom_but_H_ang": 0.56, "bader_charge_e": 1.03, "atoms'_Hirshfeld_moments_muB": [0.0, 0.0, 0.0], "moment_of_the_cell_muB": 0.0, "work_function_eV": 4.77, "binding_within_the_cluster_lifted_off_and_frozen_eV": 3.93, "binding_of_that_frozen_cluster_to_the_slab_eV": 6.44, "distance_to_its_periodic_image_ang": 10.1, "atoms_from_its_middle_ang": ["Cu -0.01 0.01 1.25", "Cu 0.72 1.07 -0.62", "Cu -0.71 -1.08 -0.62"], "nearest_slab_atoms_ang": ["O 1.66 2.46 -1.48", "O -1.65 -2.49 -1.47", "Ir 0.01 -0.01 -2.77", "O -2.00 -0.12 -2.73", "O 0.68 -1.90 -2.72", "O -0.66 1.88 -2.81", "O 2.01 0.10 -2.80", "Ir 0.42 3.50 -2.72", "Ir -3.07 -1.74 -2.72", "Ir 3.09 1.72 -2.72", "Ir -0.41 -3.52 -2.72"]}}, "lone_adatom": {"binding_against_the_free_atom_eV": {"r²SCAN+rVV10": 3.34, "RPBE": 2.37, "PBEsol": 3.15}, "in_r²SCAN+rVV10": {"each_atom's_nearest_in_the_slab_ang": ["O 1.86"], "heights_over_the_clean_slab's_highest_atom_but_H_ang": [0.89], "largest_move_of_a_slab_atom_but_H_ang": 0.54, "bader_charge_e": 0.6, "atoms'_Hirshfeld_moments_muB": [0.3], "moment_of_the_cell_muB": 0.0, "work_function_eV": 5.5}}, "free_atom's_unpaired_electrons": {"r²SCAN+rVV10": 1.0, "RPBE": 1.0, "PBEsol": 1.0}, "bulk_metal_cohesive_energy_eV": {"r²SCAN+rVV10": 4.14, "RPBE": 3.04, "PBEsol": 4.08}, "clean_slab_in_r²SCAN+rVV10": {"work_function_eV": 6.09}, "other_runs": "Those of the lone adatom, the clean slab and the other references are in this pair's record of two atoms, and each smaller cluster's in its own.", "notes_on_the_results": {"doubts": ["Under the lone adatom, a slab atom over 4.5 Å away moved by 0.5 Å, so its energy may include a change of the surface itself.", "Under the heaped cluster, a slab atom over 4.5 Å away moved by 0.5 Å, so its energy may include a change of the surface itself."]}, "run_times": ["relaxations with a learned potential, and not DFT, 4 runs (111 atoms): 1 to 20 s each on one shared H100.", "search for a cluster's structures on the learned potential PET-MAD-S v1.6.0 (111 atoms): 614 s on 8 vCPUs (AMD EPYC).", "search for a cluster's structures on the learned potential PET-OMat-S v1.0.0 (111 atoms): 399 s on 8 vCPUs (Intel Xeon).", "r²SCAN+rVV10 points of a first look at a cluster, in the DFT code, 7 runs (111 atoms): 108 to 563 s each on 8 vCPUs (AMD EPYC, AMD EPYC 9755, Intel Xeon).", "r²SCAN+rVV10 points of a first look at a cluster (first steps chosen on PET-OMat-S v1.0.0, corrected to them), in the DFT code, 3 runs (111 atoms): 164 to 273 s each on 8 vCPUs (AMD EPYC 9755, Intel Xeon).", "r²SCAN+rVV10 points of a first look at a cluster (first steps chosen on PET-MAD-S v1.6.0, corrected to them), in the DFT code, 3 runs (111 atoms): 197 to 558 s each on 8 vCPUs (AMD EPYC 9755, Intel Xeon).", "r²SCAN+rVV10 points that relax a cluster (first steps chosen on PET-OMat-S v1.0.0, corrected to them), in the DFT code (111 atoms): 247 s on 8 vCPUs (AMD EPYC 9755).", "r²SCAN+rVV10 points that relax a cluster, in the DFT code, 2 runs (111 atoms): 268 to 417 s each on 8 vCPUs (AMD EPYC, AMD EPYC 9755).", "r²SCAN+rVV10 points that relax a cluster, with the search for lower states (first steps chosen on PET-MAD-S v1.6.0, corrected to them), in the DFT code, 2 runs (111 atoms): 2,403 to 3,368 s each on 32 vCPUs (AMD EPYC).", "r²SCAN+rVV10 points that relax a cluster, with the search for lower states (first steps chosen on PET-OMat-S v1.0.0, corrected to them), in the DFT code (111 atoms): 1,605 s on 32 vCPUs (AMD EPYC 9755).", "r²SCAN+rVV10 points that relax a cluster, with the search for lower states, in the DFT code (111 atoms): 1,855 s on 32 vCPUs (Intel Xeon).", "RPBE points that relax a cluster, with the search for lower states (first steps chosen on PET-MAD-S v1.6.0, corrected to them), in the DFT code (111 atoms): 1,130 s on 32 vCPUs (AMD EPYC).", "PBEsol points that relax a cluster, with the search for lower states (first steps chosen on PET-MAD-S v1.6.0, corrected to them), in the DFT code (111 atoms): 214 s on 32 vCPUs (AMD EPYC).", "r²SCAN+rVV10 single points of a cluster lifted off its slab, with the search for lower states, in the DFT code, 2 runs (3 atoms): 62 to 164 s each on 8 vCPUs (AMD EPYC, Intel Xeon).", "RPBE points that relax a cluster, with the search for lower states (first steps chosen on PET-OMat-S v1.0.0, corrected to them), in the DFT code (111 atoms): 386 s on 32 vCPUs (AMD EPYC).", "PBEsol points that relax a cluster, with the search for lower states (first steps chosen on PET-OMat-S v1.0.0, corrected to them), in the DFT code (111 atoms): 356 s on 32 vCPUs (AMD EPYC)."]}